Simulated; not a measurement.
{"formula": "FrRbTeF6", "space_group": "P3", "property": "effective masses", "method": {"name": "r²SCAN without spin–orbit coupling or phonons, as the bare bands' conductivity masses, averaged over each edge's carriers at 300 K", "program": "The DFT code and BoltzTraP2 26.3.1"}, "notes": ["A carrier's mass is the harmonic mean over directions.", "The distance to the next band is the least at one k-point, among the states within 0.1 eV of the edge.", "Spin–orbit coupling on its heavy atoms can change the masses markedly.", "Coordinates of k are in the reciprocal axes of the conventional cell.", "The remaining notes are on the crystal's structure and ground state.", "Nearly all the compounds of Fr from which the hull is built are copies of like elements' compounds, so a missing competing phase is likelier than usual.", "The gap of a halide in r²SCAN is typically 25 to 35% too narrow, by our tests.", "With spin–orbit coupling a gap in r²SCAN is usually too narrow, so it needn't be nearer the real one than the gap without."], "caution": "Some of these results are doubtful; see the notes after them.", "values": {"electron_mass_mₑ": 3.7, "electron_masses_by_direction_mₑ": {"in the ab plane": 20, "along c": 1.4}, "electron_density_of_states_mass_mₑ": 12, "effective_density_of_conduction_states_at_300_K_per_cm3": 1e+21, "conduction_bottom_at": "L", "distance_to_the_next_conduction_band_eV": 0.27, "hole_mass_mₑ": 8.2, "hole_masses_by_direction_mₑ": {"in the ab plane": 6.5, "along c": 17}, "hole_density_of_states_mass_mₑ": 12, "effective_density_of_valence_states_at_300_K_per_cm3": 1.1e+21, "valence_top_at": "near k = (0.67, −0.33, 0.45)", "distance_to_the_next_valence_band_eV": 1.86}, "structure": {"cell": {"a": 6.701, "c": 4.442}, "sites": [["Fr", "1a", 0, 0, 0], ["Rb", "1b", "1/3", "2/3", 0.3968], ["Te", "1c", "2/3", "1/3", 0.7672], ["F", "3d", 0.0223, 0.4686, 0.8937], ["F", "3d", 0.4113, 0.2364, 0.4774]], "relaxed_in": "r²SCAN", "starting_structure": "a guess, made by putting other elements into another crystal's structure, with its cell estimated from like compounds, by learned potentials and a fit to DFT's volumes"}, "ground_state": {"method": "r²SCAN", "program": "dft", "energy_above_hull_meV_per_atom": 3, "magnetic_order": "none"}, "notes_on_the_results": {"notes": ["HSE06 puts the conduction bottom at M, so the electrons' masses may differ from these."], "on_the_method": {"known_error": "We have no test on bands as narrow as its electrons' and holes', whose masses depend strongly on the functional, and whose real carriers often hop as small polarons."}}, "run_times": {"this_property": ["r²SCAN single point with band energies, 2 runs (9 atoms, 48 k-points): 17 s (bands at 1 k-point) and 39 s (bands at 58 k-points) on 4 vCPUs (Intel Xeon).", "r²SCAN single point with band energies, 4 runs (9 atoms, 48 k-points): from 29 s (bands at 320 k-points) to 44 s (bands at 262 k-points) on 16 vCPUs (Intel Xeon), summing to 2.3 min.", "BoltzTraP2, band interpolation and Boltzmann transport (9 atoms, 4 bands, 581 irreducible k-points): 6 s on 4 vCPUs (AMD EPYC).", "Together these used 41 vCPU-minutes."]}}